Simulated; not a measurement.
{"formula": "Ba3LaYS6", "space_group": "R-3c", "property": "dielectric response", "method": {"name": "r²SCAN perturbation theory for the field, and r²SCAN+rVV10 finite displacements for the vibrations, at 0 K", "program": "dft", "known_error": "In our tests against measurements, in r²SCAN, electronic permittivities of main-group and closed-shell compounds were typically 4% too high (65 crystals), and static ones under 20 were 4% off (85, mostly measured at room temperature)."}, "notes": ["The indices and the reflectance, at normal incidence, hold well below the gap and above the vibrations, and the polarisability is by Clausius and Mossotti's relation. A single permittivity is a mean over directions, and the single index and the reflectance follow from the mean electronic permittivity. The principal indices are listed lowest first, and the birefringence is their spread.", "Tensors have x along a and y in the plane of a and b, and a Born tensor is that of the atom at its site's listed position, with a row for each direction of the field.", "The listed frequencies are harmonic, at Γ and transverse, with each degenerate set given once. Stability away from Γ wasn't calculated.", "The remaining notes are on the crystal's structure and ground state.", "The gap in r²SCAN+rVV10 is typically 20 to 30% too narrow, by our tests."], "values": {"static_permittivity": 14.5, "electronic_permittivity": 5.18, "ionic_permittivity": 9.31, "refractive_index": 2.27, "principal_refractive_indices": [2.235, 2.235, 2.353], "birefringence": 0.117, "reflectance_below_the_gap": 0.152, "electronic_polarisability_Å3_per_formula_unit": 43.3, "static_permittivity_tensor": [[13.4, 0, 0], [0, 13.4, 0], [0, 0, 16.6]], "electronic_permittivity_tensor": [[5.0, 0, 0], [0, 5.0, 0], [0, 0, 5.53]], "born_charges_e": [{"site": "Ba", "mean": 2.7, "tensor": [[2.77, 0, 0], [0, 2.91, 0.35], [0, 0.18, 2.43]]}, {"site": "La", "mean": 3.7, "tensor": [[2.74, 0, 0], [0, 2.74, 0], [0, 0, 5.61]]}, {"site": "Y", "mean": 3.56, "tensor": [[3.16, 0.13, 0], [-0.13, 3.16, 0], [0, 0, 4.37]]}, {"site": "S", "mean": -2.56, "tensor": [[-2.14, 0.45, -0.08], [0.29, -2.66, 0.07], [-0.04, -0.02, -2.88]]}], "infrared_active_frequencies_cm-1": [73, 78, 80, 90, 95, 112, 117, 126, 164, 168, 168, 190, 203, 208, 254, 269, 276], "permittivity_that_each_adds": [0.01, 0.0, 0.06, 0.05, 0.6, 0.02, 0.11, 2.73, 0.38, 0.04, 3.39, 0.07, 0.03, 0.99, 0.23, 0.17, 0.44], "other_optical_frequencies_cm-1": [61, 71, 76, 77, 87, 92, 93, 112, 121, 133, 134, 135, 154, 156, 172, 194, 203, 212, 255, 256, 259, 272, 289, 304, 314], "highest_polar_longitudinal_frequency_cm-1": 316}, "structure": {"cell": {"a": 12.216, "c": 14.467}, "sites": [["Ba", "18e", 0.3756, 0, 0.25], ["La", "6a", 0, 0, 0.25], ["Y", "6b", 0, 0, 0], ["S", "36f", 0.0242, 0.1864, 0.3855]], "relaxed_in": "r²SCAN+rVV10", "starting_structure": "a guess, made by putting other elements into another crystal's structure, and relaxing or resizing it with learned potentials"}, "ground_state": {"method": "r²SCAN+rVV10", "program": "dft", "energy_above_hull_meV_per_atom": 0, "magnetic_order": "none"}, "notes_on_the_results": {"notes": ["Of the 9.31 that the ions add to the mean permittivity, 3.39 comes from the vibration at 168 cm⁻¹ (kinetic energy 68% S and 27% La), 2.73 from that at 126 cm⁻¹ (39% S, 33% Ba and 25% Y) and 0.99 from that at 208 cm⁻¹ (80% S and 10% La). The lowest vibration that adds 0.1 or more is at 95 cm⁻¹ (57% La, 20% Ba, 12% Y and 11% S), and adds 0.60. The polar vibrations' mean frequency, weighted by what each adds and taken over inverse squares, is 147 cm⁻¹.", "The lowest optical vibration's kinetic energy is 53% La, 31% Ba and 16% S, and the highest one's 100% S.", "The structure's symmetry forbids piezoelectricity."]}, "run_times": {"this_property": ["r²SCAN+rVV10 finite-difference Γ-point phonons with their ground state (22 atoms, 32 k-points): 2.5 min on 16 vCPUs (Intel Xeon).", "r²SCAN DFPT permittivity and Born charges with their ground state (22 atoms, 32 k-points, further k-points of its own for the field's response): 23 s on 16 vCPUs (AMD EPYC).", "Together these used 46 vCPU-minutes."]}}